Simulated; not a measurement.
{"what": "One Ar atom of 25 eV hits a rearranged form of amorphous SiO₂ with F, along the normal, as an ion from a plasma would", "aimed_at": "a point 0.1 Å from the highest atom, which is F", "series": "Other records change one of the energy, the projectile, the angle, the aim and the surface.", "method": "Born–Oppenheimer dynamics on r²SCAN forces from plane-wave PAW DFT in VASP, at a cutoff of 400 eV, with the PAW files O_GW_new, Si_GW, H_GW, F_GW_new and Ar_GW, the Γ point, Gaussian smearing of 0.08 eV and no dipole correction. Our script moved the atoms by velocity Verlet, with a varying time step. The slab was relaxed in r²SCAN, to forces of 0.12 eV/Å, and starts at rest, with no thermal or zero-point motion. The Ar arrives as a neutral atom with 25 eV far from the surface, and stands for an ion that has been neutralised on its way in. The atoms at the slab's back are on weak springs, with friction and a mass of at least 16 daltons, so that they take up the shock as a deep solid would. Atoms over 6.8 Å to the side of the first contact have a weaker friction, which takes up what would have spread sideways, unless the projectile has touched them or they're off their sites. Spin-polarised states are tried as atoms come loose. They're also tried every 70 steps while a bond is broken. From 703 fs on, up to 32 more trials come every four steps while a recoil of B, C, N, O, S, Se, Mo or W that has been torn from its bonds has no moment, or has come back with a high spin (when a lower one is tried), and up to 20 of them every ten steps while a bond is broken and there's no spin. A torn recoil counts as loose. If a trial's state is lower, and the atom or group that gains the moment is loose, that gets the difference back as motion, having been pulled back by too high a state. Otherwise the difference is lost. Whatever comes clear of the slab is taken out of the cell, and its energy is corrected for the rest of its way by calculating it and the slab apart. The run ends 60 fs after the last atom had 1 eV or was on its way out, or at a limit of time or steps. It goes on for up to 510 fs after the hardest collision while a halogen, or a projectile heavier than He, is driven in and most of the energy is potential, since it may then rebound. This one reached its limit at 703 fs, and was continued while something was on its way out, for up to half as long again. If a bond has changed, an atom other than H is over 2 Å from its place, or the slab has gained or lost an atom, it's then relaxed with its back held, which is a sudden quench.", "surface": "The slab was cut from a glass that the learned potential PET-MAD-S 1.6 quenched from the melt, and that r²SCAN+rVV10 relaxed to zero stress. Its lower part is held, and the cut bonds there are capped with H or OH. That potential chose which silanols to condense, and annealed the top, and r²SCAN+rVV10 then chose among several forms. F took the place of every silanol's OH, and one Si bears two. This is one patch of 1.5 nm² of one glass, whose sites differ from each other and from other patches'. It has strained small rings, and hollows about 5 Å deep. Its highest filled level lies at its back. All that, and any count in its name, describes the surface as it was first made. A further search with nothing added, on learned potentials and then in DFT, found a rearranged form, which is the start here. Its energy against the first, in eV a cell, is -1.61 in r²SCAN+rVV10, -1.81 in RPBE and -1.60 in rev-vdW-DF2. Back bonds broken: 3 Si–O. New ones: 3 Si–O. A real surface needn't have this form. For this impact it was repeated sideways, to 2 times the area. The cell is Si₅₈O₁₀₈F₁₂H₁₂, over 290 Å², and 10.7 Å thick. Here only 38 atoms count as its back, and the rest are free.", "known_errors": "This is one trajectory, and no yield or mean. The first collision changes smoothly with the aim and the energy, but what leaves and what damage stays can change wholly with a shift of a few tenths of an Å, as a real surface's vibrations would bring. The surface is undamaged, where one under a plasma is soon disordered. The electrons stay in their ground state, so an ion's neutralisation energy and any heating of the electrons are left out. Along the part of its path that lies no more than 1 Å outside the slab, Lindhard and Scharff's formula puts the projectile's loss to them at 0.8 eV (3% of its energy), which is only a rough guide for so slow an atom, and ignores the slab's gap, which should lessen it. The usual cells' sizes and frictions were tested with the learned potential NEP89 and a ZBL repulsion, on 780 impacts of Ar at 25 to 75 eV on 13 surfaces, against cells of about 800 to 1,500 atoms, which for the amorphous ones were wider but no deeper. The projectile's fate was the same in 97%, and the energy that it kept differed by a mean 0.4% of the impact's. Where either cell lost an atom off its top, both lost as many in about 70%. The counts of broken bonds differed by 28% of their mean. This sort of impact hasn't been checked against measurements.", "doubts": ["Some of these results are doubtful; see the notes after them."], "depths": "Depths count down from the host's top, which is the highest atom of its own elements in the slab at rest, outside any loose molecule, and are negative above that. Bonds are judged by distance.", "first_atoms_near_the_line_of_flight_in_r²SCAN": [{"atom": "F", "depth_Å": -0.84, "off_the_line_by_Å": 0.1, "bonded_to": "1 Si", "its_shortest_bond_Å": 1.57, "Bader_charge_e": -0.82}, {"atom": "Si", "depth_Å": 0.43, "off_the_line_by_Å": 1.02, "bonded_to": "3 O and 1 F", "its_shortest_bond_Å": 1.57, "Bader_charge_e": 3.24}, {"atom": "O", "depth_Å": 1.64, "off_the_line_by_Å": 0.85, "bonded_to": "2 Si", "its_shortest_bond_Å": 1.62, "Bader_charge_e": -1.62}, {"atom": "Si", "depth_Å": 3.13, "off_the_line_by_Å": 1.48, "bonded_to": "4 O", "its_shortest_bond_Å": 1.62, "Bader_charge_e": 3.24}], "outcome_in_r²SCAN": "The Ar is reflected, and keeps 0.53 eV (2.1% of its energy). Nothing else leaves within 979 fs. Once relaxed, atoms of the slab that have moved by over 1 Å: 1 Si and 1 F (the deepest began 0.4 Å beneath the host's top). The furthest move is 10.17 Å. Bonds between its remaining atoms that are broken: 1 Si–F. New ones: 1 Si–F and 1 Si–O (1.69 to 1.81 Å).", "the_trajectory_in_r²SCAN": {"fs": 979, "steps": 376, "the_projectile's_greatest_depth_Å": 3.2, "its_closest_approaches_Å": {"F": 1.54, "O": 2.68, "Si": 2.68}, "falls_to_a_lower_electronic_state": ["0.07 eV at 71 fs, of which 0.07 went back into motion"], "what_came_clear": [{"what": "Ar", "through": "the top", "clear_after_fs": 979, "kinetic_energy_far_away_eV": 0.53, "degrees_from_the_normal": 45, "turned_by_degrees": 135, "cost_of_the_rest_of_its_way_when_taken_out_eV": 0.02}], "greatest_kinetic_energy_of_one_of_the_slab's_atoms_eV": {"O": {"in_the_trajectory": 1.95, "from_a_head-on_collision_of_two_free_atoms": 20.42}, "Si": {"in_the_trajectory": 4.22, "from_a_head-on_collision_of_two_free_atoms": 24.24}, "F": {"in_the_trajectory": 12.45, "from_a_head-on_collision_of_two_free_atoms": 21.84}}, "where_the_energy_is_at_the_end_eV": {"the_motion_of_all_that_left": 0.53, "the_motion_of_all_that_stayed": 1.34, "potential_energy": 4.94, "taken_up_by_friction": 19.44, "lost_in_changes_of_electronic_state": 0.0, "lost_by_the_total's_error": -1.26}, "some_steps": {"columns": ["fs", "the projectile's depth, Å", "its kinetic energy, eV", "its nearest atom, Å", "the slab's kinetic energy, eV", "the potential energy, eV"], "rows": [[1.2, -4.06, 25.0, "F 3.22", 0.0, 0.0], [7.1, -3.41, 24.85, "F 2.57", 0.0, 0.15], [13.1, -2.77, 22.76, "F 1.94", 0.09, 2.13], [20.0, -2.14, 10.24, "F 1.54", 4.62, 10.17], [41.5, -1.51, 0.71, "F 2.89", 17.14, 7.14], [74.8, -0.93, 0.69, "O 3.09", 14.08, 10.25], [109.3, -0.36, 0.66, "F 2.80", 11.48, 12.73], [309.9, 2.24, 0.76, "O 3.11", 5.95, 10.27], [513.9, 3.06, 0.32, "O 2.71", 3.72, 8.19], [708.9, 0.98, 0.56, "F 2.81", 2.26, 6.43], [945.9, -1.83, 0.54, "F 3.53", 1.37, 5.09]]}}, "the_hardest_collision": {"about": "The step with the greatest force on the projectile, before anything had left. Its potential energy counts from the slab at rest and the projectile far away, and is a single point in each method on r²SCAN's structures.", "fs": 20.0, "depth_Å": -2.14, "nearest_atom": "F", "distance_Å": 1.54, "r²SCAN_force_eV_per_Å": 32.0, "the_projectile's_kinetic_energy_eV": 10.24, "potential_energy_eV": {"r²SCAN": 10.17, "r²SCAN+rVV10": 10.11, "PBEsol": 9.73, "RPBE": 10.43}, "the_methods'_spread": "0.70 eV, which is 3% of the impact's energy"}, "afterwards": {"about": "The slab was relaxed in r²SCAN to forces of 0.06 eV/Å, which can leave a few tenths of an eV of strain. The lasting energy is that of this slab, and of each atom or group that was taken out, relaxed and at rest, over the untouched slab's and the free projectile's. The other methods' are single points on r²SCAN's structures.", "lasting_energy_eV (negative is downhill)": {"r²SCAN": 4.67, "r²SCAN+rVV10": 4.62, "PBEsol": 4.28, "RPBE": 4.61}, "methods_on_its_sign": "they agree", "starting_places_with_no_like_atom_within_1_Å": "1 Si and 1 F", "the_furthest_moves_of_over_1_Å": ["F from -0.08 0.07 0.84 to 6.41 -2.90 -6.41", "Si from -0.67 0.77 -0.43 to -1.22 1.64 -1.24"]}, "starting_structure": {"about": "36 atoms at and beneath the first contact, relaxed in r²SCAN. All places are in Cartesian Å, with x and y from the aim, and z from the host's top. The line of flight crosses x = y = 0 at z = 0.78.", "cell": [[11.864, 12.041, 0.0], [-12.232, 12.041, 0.0], [0.0, 0.0, 24.7]], "r²SCAN_gap_on_these_k-points_eV": 6.52, "atoms": ["F -0.08 0.07 0.84", "F -4.27 2.82 0.21", "O -2.14 1.30 0.00", "F 4.27 -3.88 0.00", "F -3.75 -5.31 -0.19", "Si -0.67 0.77 -0.43", "F 2.87 1.71 -0.51", "Si -3.42 1.92 -0.76", "O 0.30 1.99 -0.82", "O 1.94 4.05 -1.22", "O -4.39 0.73 -1.27", "Si 1.75 2.46 -1.35", "F -4.24 -1.84 -1.39", "O -0.79 -0.31 -1.64", "O -2.85 2.79 -1.99", "Si -4.32 -0.54 -2.26", "Si 2.17 5.25 -2.29", "O 4.53 -3.62 -2.56", "O 0.73 5.80 -2.78", "Si -3.16 4.12 -2.86", "O 1.90 2.09 -2.91", "Si -1.36 -0.60 -3.13", "O -1.76 4.87 -3.13", "O -5.68 -0.65 -3.13", "O -2.97 -0.45 -3.16", "O 4.23 0.97 -3.39", "O -0.92 -2.10 -3.55", "O -0.94 -4.71 -3.79", "Si 2.80 1.38 -4.04", "O -0.70 0.45 -4.19", "Si -1.42 -3.34 -4.48", "O 1.92 0.11 -4.56", "O -3.03 -3.26 -4.59", "Si 0.48 0.37 -5.29", "O 0.60 1.74 -6.14", "O 0.17 -0.79 -6.35"]}, "notes_on_the_results": {"doubts": ["The total energy rose by up to 1.26 eV (5% of the impact's energy).", "The run reached its limit of time at 703 fs, and was stopped at 979, so more might yet have happened."]}, "run_times": ["r²SCAN relaxation in VASP, 2 runs (190 atoms): 3,731 to 4,796 s each on 32 vCPUs (AMD EPYC, Intel Xeon).", "single points of a free atom or molecule in VASP, in several spin states (r²SCAN) (1 atoms): 32 s on 16 vCPUs (AMD EPYC).", "a leg of a r²SCAN trajectory in VASP, 11 runs (191 atoms): 3,003 to 9,214 s each on 32 vCPUs (AMD EPYC, Intel Xeon).", "single points in VASP (r²SCAN, r²SCAN+rVV10, PBEsol, RPBE), 3 runs (190 to 191 atoms): 939 to 1,447 s each on 32 vCPUs (AMD EPYC, Intel Xeon).", "single points of a free atom or molecule in VASP, in several spin states (r²SCAN, r²SCAN+rVV10, PBEsol, RPBE) (1 atoms): 54 s on 16 vCPUs (AMD EPYC).", "r²SCAN relaxation in VASP, after an impact (190 atoms): 4,402 s on 32 vCPUs (Intel Xeon).", "r²SCAN single point in VASP, with Bader's charges by critic2 (190 atoms): 680 s on 32 vCPUs (AMD EPYC)."]}